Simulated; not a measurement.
{"series": "Pairs of C on a site of Si with a defect on a site of Si in 4H-SiC, at the charge -1", "what_changes": "the partner", "about": "These values are gathered from the members' own records, and the series may have further members that aren't given here. A pair of members is compared in the methods that have both. The methods disagree on it if two put it in opposite orders, each by more than any stated margin, and it's otherwise too close to tell if one is within that margin. Signs are counted likewise. A percentage is null where the mean size is within the margin. Agreement between methods doesn't show that they're right.", "quantities": [{"quantity": "the relaxation volume with the Fermi level tied to the valence band's edge, in Å³", "methods_and_checks": ["Plane-wave PAW DFT, from supercells' stresses, with each method on its own lattice. Against measurements, and as a share of their mean size, HSE06 missed the volumes of 12 dopants in Si, Ge, GaAs and diamond by 20% on average, the pressure shifts of 16 levels in Si, Ge, GaAs and InP by 19%, and the traceless dipoles of 6 defects in Si and diamond by 26%, with every clear sign right. Most of those levels' shifts are largely the band's own. No other host was checked, and so no oxide or nitride."], "members": [{"member": "Al on a site of Si", "HSE06": -6.3, "DD-r²SCAN": -6.0, "r²SCAN": -6.1}, {"member": "B on a site of Si", "note": "In the search this pair lay above its separated parts at every Fermi level, so it isn't bound, and would last only while they can't move.", "HSE06": -16.1, "DD-r²SCAN": -15.6, "r²SCAN": -15.8}, {"member": "Ga on a site of Si", "HSE06": -5.6, "DD-r²SCAN": -5.4, "r²SCAN": -5.5}, {"member": "Mg on a site of Si", "HSE06": -2.5, "DD-r²SCAN": -2.2, "r²SCAN": -2.3}, {"member": "P on a site of Si", "HSE06": -7.0, "DD-r²SCAN": -6.7, "r²SCAN": -6.7}, {"member": "Sc on a site of Si", "HSE06": -0.4, "DD-r²SCAN": -0.1, "r²SCAN": -0.2}, {"member": "Ti on a site of Si", "HSE06": -3.2, "DD-r²SCAN": -2.8, "r²SCAN": -3.2}, {"member": "a vacancy of Si", "HSE06": -7.0, "DD-r²SCAN": -6.8, "r²SCAN": -6.8}, {"member": "vanadium on a site of Si", "HSE06": -4.2, "DD-r²SCAN": -3.8, "r²SCAN": -4.1}], "agreement": {"margin": 0.7, "all methods": {"on_each_member's_sign": {"agree": 8, "disagree": 0, "too_close_to_tell": 1}, "on_each_pair's_order": {"agree": 31, "disagree": 0, "too_close_to_tell": 5}}, "DD-r²SCAN against HSE06": {"on_each_member's_sign": {"agree": 8, "disagree": 0, "too_close_to_tell": 1}, "on_each_pair's_order": {"agree": 31, "disagree": 0, "too_close_to_tell": 5}, "mean_difference": 0.322, "mean_absolute_difference_as_percent_of_the_mean_size": 5.5, "mean_absolute_difference_in_changes_between_members_as_percent_of_their_mean_size": 2.3}, "r²SCAN against HSE06": {"on_each_member's_sign": {"agree": 8, "disagree": 0, "too_close_to_tell": 1}, "on_each_pair's_order": {"agree": 31, "disagree": 0, "too_close_to_tell": 5}, "mean_difference": 0.178, "mean_absolute_difference_as_percent_of_the_mean_size": 3.1, "mean_absolute_difference_in_changes_between_members_as_percent_of_their_mean_size": 2.3}}}]}